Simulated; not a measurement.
{"formula": "RaCeAs2", "space_group": "R-3m", "property": "effective masses", "method": {"name": "r²SCAN+rVV10 without spin–orbit coupling or phonons, as the bare bands' conductivity masses, averaged over each edge's carriers at 300 K", "program": "The DFT code and BoltzTraP2 26.3.1"}, "notes": ["A carrier's mass is the harmonic mean over directions.", "The distance to the next band is the least at one k-point, among the states within 0.1 eV of the edge.", "A density-of-states mass gives the effective density of states at 300 K, and can lie under the conductivity mass where a band isn't parabolic.", "Spin–orbit coupling on its heavy atoms can change the masses markedly.", "Spin–orbit coupling splits a degenerate valence top, and can make the holes' density-of-states mass lighter.", "Coordinates of k are in the reciprocal axes of the conventional cell.", "The remaining notes are on the crystal's structure and ground state.", "Nearly all the compounds of Ra from which the hull is built are copies of like elements' compounds, so a missing competing phase is likelier than usual.", "r²SCAN leaves the 4f electron of trivalent Ce at the Fermi level, which can make an insulator a metal. A partly filled 4f shell has several states in r²SCAN, and a calculation can end in one that is up to 0.1 eV per atom above the lowest."], "caution": "Some of these results are doubtful; see the notes after them.", "values": {"electron_mass_mₑ": 30, "electron_masses_by_direction_mₑ": {"in the ab plane": 32, "along c": 27}, "electron_density_of_states_mass_mₑ": 20, "effective_density_of_conduction_states_at_300_K_per_cm3": 2.2e+21, "conduction_bottom_at": "zone-boundary point k = (0, 0, 1.5)", "distance_to_the_next_conduction_band_eV": 0.05, "hole_mass_mₑ": 1.1, "hole_density_of_states_mass_mₑ": 4.4, "effective_density_of_valence_states_at_300_K_per_cm3": 2.3e+20, "valence_top_at": "Γ", "distance_to_the_next_valence_band_eV": 0.0}, "structure": {"cell": {"a": 4.419, "c": 22.723}, "sites": [["Ra", "3a", 0, 0, 0], ["Ce", "3b", 0, 0, 0.5], ["As", "6c", 0, 0, 0.2329]], "relaxed_in": "r²SCAN+rVV10", "starting_structure": "a guess, made by putting other elements into another crystal's structure, with its cell estimated from like compounds, by learned potentials and a fit to DFT's volumes"}, "ground_state": {"method": "r²SCAN+rVV10", "program": "dft", "energy_above_hull_meV_per_atom": 49, "magnetic_order": "none"}, "notes_on_the_results": {"notes": ["Two bands meet at the valence top, to within 5 meV.", "HSE06 puts the conduction bottom at zone-boundary point k = (0, 0.5, 1), so the electrons' masses may differ from these.", "The conduction band may be cerium's 4f, which r²SCAN misplaces.", "The remaining notes are on the crystal's structure and ground state.", "At its size, the gap in r²SCAN+rVV10 is typically 20 to 40% too narrow, by our tests, and can be under half the real one.", "Its Ce comes out tetravalent, with no moment, which is doubtful in a compound without N, O, F or Cl: in our tests Ce was trivalent in all 30 such compounds that had a gap and a measured structure, though most of their formulas ask for that. So the real crystal, if it exists, may have moments on Ce, and then a narrower gap or none, whatever the method's usual error."], "on_the_method": {"known_error": "We have no test on bands as narrow as its electrons', whose masses depend strongly on the functional, and whose real carriers often hop as small polarons."}}, "run_times": {"this_property": ["r²SCAN+rVV10 single point with band energies, 5 runs (4 atoms, 196 k-points): from 32 s (bands at 58 k-points) to 56 s (bands at 263 k-points) on 4 vCPUs (Intel Xeon), summing to 3.5 min.", "r²SCAN+rVV10 single point with band energies, 2 runs (4 atoms, 196 k-points, bands at 320 k-points): 15 to 18 s each on 16 vCPUs (AMD EPYC).", "BoltzTraP2, band interpolation and Boltzmann transport (4 atoms, 10 bands, 639 irreducible k-points): 46 s on 4 vCPUs (AMD EPYC).", "Together these used 26 vCPU-minutes."]}}